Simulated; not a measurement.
{"material": "R-3 Y₆WO₁₂(10-11) on P6₃/mmc BN(0001)", "family": "junctions of semiconductors and insulators", "design": {"substrate": "BN", "film": "Y6WO12", "fit": 1}, "method": "One abrupt interface between two stoichiometric slabs in vacuum, at 0 K, with the film strained to the substrate. Indices are on the axes of each space group's standard setting. Each crystal was relaxed beforehand in r²SCAN+rVV10 in VASP. The learned potential PET-MAD ranked its faces and endings, and with D3 chose the arrangement, and but for magnetic metals and some other magnets set the film's thinning and inner displacements and each slab's far face, which DFT holds as they are. r²SCAN+rVV10 in our DFT code (PAW, 480 eV, dipole correction) relaxed up to 6 Å on each side of the interface, and the same atoms of each slab alone, for up to three pairs of endings. The values are those of the pair with the highest work of separation less the cost of its two cuts, which is the potential's less what the bare slabs gain in DFT. Band edges are those of the unstrained bulk crystals in HSE06, plus any spin–orbit shift from r²SCAN in VASP, lined up by the atoms' potentials in each slab's middle, and followed to the interface along any field there.", "check_against_measurements": {"summary": "The valence offsets were compared with published measurements on 103 pairs, whatever face was measured, and the conduction offsets on 40, many of them derived from measured gaps. They were 0.91 and 0.93 eV off (root mean square). Half of the valence offsets were within 0.38 eV, but 19 missed by over 1 eV, and the worst by 3.9 eV. Sorted afterwards, those with a face that is said to be made neutral by a partly filled plane, or with a warning of a field, did no better than predicting no change, and those with a gap of over 6 eV were about 1.2 eV off. The work and the dipole are unchecked. About a fifth of the library was added after this comparison: most of its magnets, ordered alloys and semimetals, every crystal of over 24 atoms, and those with Pr, Nd or a noble gas.", "properties": {"valence offset": {"bar": "missed, with a mean error in a change of 0.92 eV, against a bar of 0.35 and 1.76 for predicting no change", "least_change_taken_as_resolved": "0.95 eV"}, "conduction offset": {"bar": "missed, with a mean error in a change of 0.70 eV, against a bar of 0.35 and 1.42 for predicting no change", "least_change_taken_as_resolved": "0.95 eV"}}}, "warnings": ["Nothing tests how far the two crystals would react in time, or whether this interface could be grown. Other faces, endings or oxygen contents can give very different values."], "substrate": {"formula": "BN", "space_group": "P6_3/mmc", "lattice_lengths_A": [2.502, 2.502, 6.471], "face": "(0001)", "cells_in_the_ending": 1, "outer_planes_before_relaxing": "BN, BN at 3.2 Å", "on_the_relaxed_bare_face": "each element's outermost atom lies at a depth of 0.0 Å for B and 0.0 Å for N", "hse06_gap_eV": 5.52, "r2scan_rvv10_gap_without_spin_orbit_coupling_eV": 4.72, "spin_orbit_coupling_included": false, "bare_ionisation_energy_eV": 6.59, "bare_electron_affinity_eV": 1.07}, "film": {"formula": "Y6WO12", "space_group": "R-3", "lattice_lengths_A": [9.737, 9.737, 9.293], "face": "(10-11)", "cells_in_the_ending": 1, "outer_planes_before_relaxing": "YO, YO₂ at 0.7 Å, YO₂ at 1.8 Å, YO at 2.5 Å", "on_the_relaxed_bare_face": "each element's outermost atom lies at a depth of 0.0 Å for O, 0.1 Å for Y and 4.2 Å for W", "note": "The lattice lengths are the unstrained crystal's, and the bare levels the strained film's.", "hse06_gap_eV": 4.42, "r2scan_rvv10_gap_without_spin_orbit_coupling_eV": 3.46, "spin_orbit_coupling_included": true, "bare_ionisation_energy_eV": 5.41, "bare_electron_affinity_eV": 0.99}, "fit": "1 cell of Y₆WO₁₂(10-11) on 8 of BN(0001), with [01-1-1] along [5-4-10], in 43.4 Å² and 153 atoms; the film is strained by +3.6% and +2.8% in the plane and −2.4% along its normal", "values": {"valence_offset_eV": -0.24, "conduction_offset_eV": -1.34, "work_of_separation_J_per_m2": 0.83, "shortest_distance_across_A": 1.49, "interface_dipole_eV": -1.41, "alignment": "staggered (type II), with the lower conduction edge in Y₆WO₁₂ and the higher valence edge in BN"}, "standard_errors": {}, "definitions": {"valence_offset_eV": "The film's valence edge less the substrate's.", "conduction_offset_eV": "The film's conduction edge less the substrate's.", "work_of_separation_J_per_m2": "The energy to part the interface into two relaxed slabs, with the film still strained.", "shortest_distance_across_A": "The shortest distance between an atom of the substrate and one of the film.", "interface_dipole_eV": "How far joining raises the film's levels against the substrate's, from where a common vacuum level puts them."}, "search": ["the learned potential PET-MAD, with D3's dispersion, relaxed 48 placings of 3 pairs of endings, and has a work of separation of 0.74 J/m² for this one", "BN ends, before relaxing and in one cell of its face, in BN, BN at 3.2 Å", "Y₆WO₁₂ ends, before relaxing and in one cell of its face, in YO, YO₂ at 0.7 Å, YO₂ at 1.8 Å, YO at 2.5 Å"], "other_endings": ["in the same DFT with Y₆WO₁₂ ending in YO₂, YO at 0.8 Å, YO at 1.7 Å, O₂ at 2.4 Å, which ranks 0.05 J/m² behind: valence offset −1.46 eV, conduction offset −2.56 eV, dipole −0.77 eV and work of separation 0.60 J/m², with a bare ionisation energy of 7.27 eV for Y₆WO₁₂ and O–B nearest across (its joined cell's furthest atom, of B, moved 0.70 Å)", "in the same DFT with Y₆WO₁₂ ending in YO, O₂ at 0.8 Å, WO at 1.2 Å, O at 1.6 Å, which ranks 0.25 J/m² behind: valence offset −1.77 eV, conduction offset −2.87 eV, dipole −1.97 eV and work of separation 0.58 J/m², with a bare ionisation energy of 6.39 eV for Y₆WO₁₂ and O–B nearest across (its joined cell's furthest atom, of B, moved 0.65 Å; less sure, for a rearranged bare slab)"], "bonding": "shortest distance across 1.49 Å (O–B, the film's atom first); contacts within 1.17 times their covalent radii and 0.7 Å of both atoms' shortest: O–B 2.3 per nm² at 1.49 Å, Y–N 9.2 per nm² at 2.58–2.98 Å, Y–B 9.2 per nm² at 2.82–3.06 Å", "structure": {"cell_A": [[-1.251, 6.501, 0.0], [-6.256, -2.167, 0.0], [0.0, 0.0, 50.4]], "symbols": "B N B N B N B N B N B N B N B N B N B N B N B N B N B N B N B N B N B N B N B N B N B N B N B N B N B N B N B N B N B N B N B N B N B N B N B N B N B N B N B N B N B N B N B N B N B N B N B N O Y O O W O O Y O O Y Y O O O O Y Y O O Y O O W O O Y O O Y Y O O O O Y Y O O Y O O W O O Y O O Y Y O O O O Y Y O", "substrate_atoms": 96, "positions_from_the_learned_potential_A": [[-4.99, 1.44, 7.03], [-3.74, 0.72, 7.03], [-3.76, 0.71, 10.35], [-5.01, 1.44, 10.35], [-5.0, 1.44, 13.72], [-3.75, 0.72, 13.72], [-3.75, 0.72, 16.96], [-5.0, 1.44, 16.96], [-5.0, 1.46, 20.31], [-3.75, 0.74, 20.3], [-3.74, 0.73, 23.6], [-5.0, 1.46, 23.58], [-6.24, 3.61, 7.03], [-4.99, 2.89, 7.03], [-5.01, 2.88, 10.35], [-6.27, 3.6, 10.35], [-6.26, 3.61, 13.72], [-5.0, 2.89, 13.72], [-5.0, 2.89, 16.96], [-6.26, 3.61, 16.96], [-6.25, 3.63, 20.3], [-5.0, 2.91, 20.31], [-4.98, 2.92, 23.55], [-6.26, 3.63, 23.5], [-2.49, 1.44, 7.03], [-1.23, 0.72, 7.03], [-1.26, 0.71, 10.35], [-2.51, 1.44, 10.35], [-2.5, 1.44, 13.72], [-1.25, 0.72, 13.72], [-1.25, 0.72, 16.96], [-2.5, 1.44, 16.96], [-2.5, 1.46, 20.31], [-1.25, 0.74, 20.31], [-1.27, 0.74, 23.47], [-2.5, 1.43, 23.75], [-3.74, 3.61, 7.03], [-2.49, 2.89, 7.03], [-2.51, 2.88, 10.35], [-3.76, 3.6, 10.35], [-3.75, 3.61, 13.72], [-2.5, 2.89, 13.72], [-2.5, 2.89, 16.96], [-3.75, 3.61, 16.96], [-3.75, 3.63, 20.31], [-2.5, 2.91, 20.3], [-2.5, 2.94, 24.15], [-3.77, 3.64, 23.63], [-3.74, -0.72, 7.03], [-3.74, 5.06, 7.03], [-3.76, 5.05, 10.35], [-3.76, -0.73, 10.35], [-3.75, -0.72, 13.72], [-3.75, 5.06, 13.72], [-3.75, 5.06, 16.96], [-3.75, -0.72, 16.96], [-3.75, -0.7, 20.3], [-3.75, 5.07, 20.3], [-3.77, 5.06, 23.51], [-3.76, -0.7, 23.43], [-6.24, -0.72, 7.03], [-4.99, -1.44, 7.03], [-5.01, -1.45, 10.35], [-6.27, -0.73, 10.35], [-6.26, -0.72, 13.72], [-5.0, -1.44, 13.72], [-5.0, -1.44, 16.96], [-6.26, -0.72, 16.96], [-6.25, -0.71, 20.31], [-5.0, -1.43, 20.3], [-5.0, -1.41, 23.44], [-6.27, -0.71, 23.42], [-1.23, 3.61, 7.03], [-6.24, 0.72, 7.03], [-6.27, 0.71, 10.35], [-1.26, 3.6, 10.35], [-1.25, 3.61, 13.72], [-6.26, 0.72, 13.72], [-6.26, 0.72, 16.96], [-1.25, 3.61, 16.96], [-1.25, 3.63, 20.31], [-6.25, 0.74, 20.31], [-6.26, 0.74, 23.46], [-1.23, 3.64, 23.56], [-2.49, 5.78, 7.03], [-1.23, 5.06, 7.03], [-1.26, 5.05, 10.35], [-2.51, 5.77, 10.35], [-2.5, 5.78, 13.72], [-1.25, 5.06, 13.72], [-1.25, 5.06, 16.96], [-2.5, 5.78, 16.96], [-2.5, 5.8, 20.31], [-1.25, 5.07, 20.31], [-1.26, 5.07, 23.42], [-2.51, 5.79, 23.46], [-3.09, 2.31, 43.37], [-1.51, 3.49, 43.08], [-6.9, 3.83, 43.06], [-5.17, 3.86, 40.88], [-5.15, -1.54, 41.78], [-6.18, 0.11, 42.08], [-3.67, -0.4, 41.92], [-3.98, 1.89, 41.41], [-2.34, 3.68, 41.19], [-6.29, -1.83, 40.35], [-3.32, 5.46, 40.23], [-0.97, 2.59, 39.72], [-2.67, 1.13, 39.75], [-5.38, 1.58, 39.56], [-1.77, 4.51, 38.72], [-4.59, 5.17, 38.47], [-6.12, 3.53, 38.59], [-4.09, 0.69, 37.94], [-6.27, -0.47, 37.88], [-4.48, 2.72, 37.14], [-3.05, 4.51, 36.94], [-2.16, 0.43, 36.51], [-7.11, 3.96, 36.24], [-0.5, 1.36, 36.05], [-1.4, 3.09, 35.86], [-5.1, 0.12, 35.59], [-5.46, 2.54, 35.16], [-4.03, 4.33, 34.96], [-0.99, 1.02, 34.23], [-3.17, -0.14, 34.17], [-2.34, 3.42, 33.66], [-3.97, 1.89, 33.57], [-6.76, 2.52, 33.41], [-3.08, 5.31, 32.6], [-4.63, -0.57, 32.44], [-6.25, -2.1, 32.35], [-5.42, 1.46, 31.85], [-1.34, 2.47, 31.78], [-5.81, 3.49, 31.05], [-4.38, 5.26, 30.86], [-3.45, 1.19, 30.44], [-0.87, 0.44, 30.1], [-1.82, 2.15, 29.97], [-2.71, 3.88, 29.74], [-6.42, 0.93, 29.52], [-6.75, 3.33, 29.06], [-5.32, 5.03, 28.87], [-2.35, 1.82, 28.15], [-4.46, 0.52, 28.03], [-3.63, 4.19, 27.48], [-5.2, 2.63, 27.44], [-1.69, 5.48, 27.14], [-3.09, -0.46, 26.57], [-6.03, 0.12, 26.55], [-1.48, 0.92, 26.37], [-6.66, 2.02, 25.94], [-2.4, 3.05, 25.63]], "relaxed_positions_A": [[-4.99, 1.44, 7.03], [-3.74, 0.72, 7.03], [-3.76, 0.71, 10.35], [-5.01, 1.44, 10.35], [-5.0, 1.44, 13.72], [-3.75, 0.72, 13.72], [-3.75, 0.72, 16.96], [-5.0, 1.44, 16.96], [-5.01, 1.46, 20.25], [-3.76, 0.74, 20.25], [-3.75, 0.74, 23.59], [-5.02, 1.47, 23.58], [-6.24, 3.61, 7.03], [-4.99, 2.89, 7.03], [-5.01, 2.88, 10.35], [-6.27, 3.6, 10.35], [-6.26, 3.61, 13.72], [-5.0, 2.89, 13.72], [-5.0, 2.89, 16.96], [-6.26, 3.61, 16.96], [-6.26, 3.63, 20.24], [-5.01, 2.91, 20.25], [-4.99, 2.93, 23.53], [-6.27, 3.64, 23.47], [-2.49, 1.44, 7.03], [-1.23, 0.72, 7.03], [-1.26, 0.71, 10.35], [-2.51, 1.44, 10.35], [-2.5, 1.44, 13.72], [-1.25, 0.72, 13.72], [-1.25, 0.72, 16.96], [-2.5, 1.44, 16.96], [-2.51, 1.46, 20.25], [-1.25, 0.74, 20.25], [-1.29, 0.75, 23.46], [-2.51, 1.44, 23.74], [-3.74, 3.61, 7.03], [-2.49, 2.89, 7.03], [-2.51, 2.88, 10.35], [-3.76, 3.6, 10.35], [-3.75, 3.61, 13.72], [-2.5, 2.89, 13.72], [-2.5, 2.89, 16.96], [-3.75, 3.61, 16.96], [-3.76, 3.63, 20.25], [-2.51, 2.91, 20.24], [-2.51, 2.94, 24.14], [-3.78, 3.65, 23.65], [-3.74, -0.72, 7.03], [-3.74, 5.06, 7.03], [-3.76, 5.05, 10.35], [-3.76, -0.73, 10.35], [-3.75, -0.72, 13.72], [-3.75, 5.06, 13.72], [-3.75, 5.06, 16.96], [-3.75, -0.72, 16.96], [-3.76, -0.71, 20.24], [-3.76, 5.07, 20.24], [-3.78, 5.06, 23.52], [-3.78, -0.7, 23.43], [-6.24, -0.72, 7.03], [-4.99, -1.44, 7.03], [-5.01, -1.45, 10.35], [-6.27, -0.73, 10.35], [-6.26, -0.72, 13.72], [-5.0, -1.44, 13.72], [-5.0, -1.44, 16.96], [-6.26, -0.72, 16.96], [-6.26, -0.71, 20.24], [-5.01, -1.43, 20.24], [-5.02, -1.41, 23.43], [-6.28, -0.7, 23.42], [-1.23, 3.61, 7.03], [-6.24, 0.72, 7.03], [-6.27, 0.71, 10.35], [-1.26, 3.6, 10.35], [-1.25, 3.61, 13.72], [-6.26, 0.72, 13.72], [-6.26, 0.72, 16.96], [-1.25, 3.61, 16.96], [-1.26, 3.63, 20.25], [-6.26, 0.74, 20.25], [-6.27, 0.75, 23.44], [-1.24, 3.65, 23.55], [-2.49, 5.78, 7.03], [-1.23, 5.06, 7.03], [-1.26, 5.05, 10.35], [-2.51, 5.77, 10.35], [-2.5, 5.78, 13.72], [-1.25, 5.06, 13.72], [-1.25, 5.06, 16.96], [-2.5, 5.78, 16.96], [-2.51, 5.79, 20.24], [-1.25, 5.07, 20.25], [-1.27, 5.08, 23.4], [-2.52, 5.8, 23.47], [-3.07, 2.3, 43.36], [-1.49, 3.48, 43.06], [-6.88, 3.81, 43.05], [-5.15, 3.85, 40.87], [-5.13, -1.55, 41.77], [-6.16, 0.1, 42.06], [-3.65, -0.42, 41.91], [-3.96, 1.87, 41.4], [-2.32, 3.67, 41.18], [-6.27, -1.84, 40.33], [-3.3, 5.45, 40.22], [-0.95, 2.57, 39.71], [-2.65, 1.11, 39.73], [-5.36, 1.57, 39.54], [-1.75, 4.5, 38.71], [-4.57, 5.15, 38.46], [-6.1, 3.51, 38.58], [-4.07, 0.68, 37.93], [-6.25, -0.48, 37.86], [-4.46, 2.71, 37.13], [-3.03, 4.5, 36.93], [-2.14, 0.42, 36.5], [-7.08, 3.95, 36.23], [-0.48, 1.35, 36.04], [-1.38, 3.08, 35.85], [-5.08, 0.11, 35.58], [-5.44, 2.53, 35.15], [-4.01, 4.31, 34.95], [-0.97, 1.0, 34.22], [-3.15, -0.16, 34.15], [-2.32, 3.4, 33.65], [-3.95, 1.88, 33.56], [-6.74, 2.5, 33.4], [-3.06, 5.29, 32.59], [-4.6, -0.59, 32.43], [-6.23, -2.11, 32.34], [-5.4, 1.45, 31.83], [-1.32, 2.45, 31.77], [-5.79, 3.48, 31.04], [-4.36, 5.26, 30.83], [-3.44, 1.18, 30.44], [-0.85, 0.42, 30.1], [-1.8, 2.14, 29.96], [-2.69, 3.86, 29.72], [-6.39, 0.92, 29.52], [-6.73, 3.32, 29.05], [-5.3, 5.02, 28.86], [-2.33, 1.78, 28.14], [-4.45, 0.52, 28.03], [-3.62, 4.19, 27.45], [-5.18, 2.62, 27.44], [-1.69, 5.47, 27.14], [-3.09, -0.46, 26.55], [-6.04, 0.12, 26.58], [-1.47, 0.92, 26.33], [-6.64, 2.01, 25.93], [-2.39, 3.04, 25.63]], "largest_force_eV_per_A": 0.075}, "notes_on_the_results": {"warnings": ["In the slab of Y₆WO₁₂, the elements' potentials have shifted from the bulk's by amounts that differ by 0.35 eV, and their mean places its edges."]}, "run_times": ["structure search with the learned potential PET-MAD and D3 (153 atoms): 666 s on 16 vCPUs (AMD EPYC).", "r²SCAN+rVV10 potentials and edges of a bulk crystal in our DFT code, 2 runs (4 to 19 atoms): 3 to 6 s each on 16 vCPUs (AMD EPYC, Intel Xeon).", "HSE06 band edges of a bulk crystal in our DFT code (4 atoms): 4 s on 16 vCPUs (AMD EPYC).", "HSE06 band edges of a bulk crystal in our DFT code (19 atoms): 8 s on 60 vCPUs (AMD EPYC).", "r²SCAN+rVV10 relaxation of a slab in our DFT code, 7 runs (57 to 153 atoms): 34 to 743 s each on 16 vCPUs (AMD EPYC).", "r²SCAN+rVV10 single point of a slab in our DFT code, 7 runs (57 to 153 atoms): 34 to 160 s each on 16 vCPUs (AMD EPYC)."]}